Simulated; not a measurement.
{"series": "Wet etching by HF₂⁻, with 3 further water molecules: M(OH)₃–OSi(OH)₃", "what_changes": "the element M", "about": "These values are gathered from the members' own records, and the series may have further members that aren't given here. A pair of members is compared in the methods that have both. The methods disagree on it if two put it in opposite orders, each by more than any stated margin, and it's otherwise too close to tell if one is within that margin. Signs are counted likewise. A percentage is null where the mean size is within the margin. Agreement between methods doesn't show that they're right.", "quantities": [{"quantity": "the free-energy barrier at 25 °C, in kJ/mol, as the largest rise from the separate reactants, their complex or an intermediate", "methods_and_checks": ["Each cluster is a free molecule, whose name gives the bond that breaks after a dash, or as atoms 1 and 2 of its SMILES, and one step's rate isn't a film's etch rate. The functionals' values are def2-TZVPD single points by PySCF 2.15.1, in SMD water unless another continuum is named, on B3LYP-D4's structures, which a learned potential proposed, and with B3LYP-D4's vibrations. Any CCSD(T) is Psi4 1.11's DLPNO, with MP2's correction to the basis limit and ωB97M-V's solvation. The separate reactants are the cluster alone, and the etchant with its waters, each at 1 mol/L but for water, which is pure. Every method's barrier is along the path whose top is the lowest found by ωB97M-V, though it may start from a minimum beside that path, and every method's highest free energy is on that same path, which needn't be the lowest by the other methods. These calculations missed their check against measurements. ωB97M-V's barriers are 13 kJ/mol (17%) off on average for molecules in water, and order 49 of 53 clearly different pairs rightly, but its differences are about as far off as the measured ones are large. Against films' etch rates it's 27 kJ/mol (30%) off for Si, Ge and their compounds, and 44 (54%) too low for metals' oxides. It orders only 24 of 35 clear pairs of films rightly, and wrongly makes nitride faster than silica in dilute HF, and Ge slower than Si in H₂O₂.", {"for": ["Sn(OH)₃–OSi(OH)₃", "Ti(OH)₃–OSi(OH)₃", "Zr(OH)₃–OSi(OH)₃", "Hf(OH)₃–OSi(OH)₃"], "about": "A metal starts with at most four neighbours here, fewer than it has in many solids, and so may react far more easily than its film. Its levels include its uptake of water, which is taken to be fast, so they aren't like for like with a nonmetal's. It can take up only the case's own few waters, which it shares with any second metal, so it may still have too few."}], "members": [{"member": "Si(OH)₃–OSi(OH)₃", "note": "Associative.", "ωB97M-V": 48.5, "PBE0-D3(BJ)": 51.3, "r²SCAN-D4": 45.5, "LC-ωPBE-D3(BJ)": 54.6, "CCSD(T)": 60.5, "ωB97M-V in C-PCM": 49.4}, {"member": "Ge(OH)₃–OSi(OH)₃", "note": "Associative. Its record lists a doubt.", "ωB97M-V": 30.4, "PBE0-D3(BJ)": 28.0, "r²SCAN-D4": 28.0, "LC-ωPBE-D3(BJ)": 37.9, "ωB97M-V in C-PCM": 28.5}, {"member": "Sn(OH)₃–OSi(OH)₃", "note": "Binding first.", "ωB97M-V": 46.0, "PBE0-D3(BJ)": 44.5, "r²SCAN-D4": 51.7, "LC-ωPBE-D3(BJ)": 47.1, "ωB97M-V in C-PCM": 48.3}, {"member": "Ti(OH)₃–OSi(OH)₃", "note": "Binding first.", "ωB97M-V": 34.6, "PBE0-D3(BJ)": 26.8, "r²SCAN-D4": 32.7, "LC-ωPBE-D3(BJ)": 23.9, "ωB97M-V in C-PCM": 37.3}, {"member": "Zr(OH)₃–OSi(OH)₃", "note": "Binding first.", "ωB97M-V": 54.8, "PBE0-D3(BJ)": 47.0, "r²SCAN-D4": 48.4, "LC-ωPBE-D3(BJ)": 52.5, "ωB97M-V in C-PCM": 64.2}, {"member": "Hf(OH)₃–OSi(OH)₃", "note": "Binding first. Its record lists a doubt.", "ωB97M-V": 61.4, "PBE0-D3(BJ)": 51.8, "r²SCAN-D4": 55.5, "LC-ωPBE-D3(BJ)": 59.0, "ωB97M-V in C-PCM": 80.9}], "agreement": {"margin": 4.0, "all methods": {"on_each_member's_sign": {"agree": 6, "disagree": 0}, "on_each_pair's_order": {"agree": 9, "disagree": 3, "too_close_to_tell": 3}}, "PBE0-D3(BJ) against ωB97M-V": {"on_each_member's_sign": {"agree": 6, "disagree": 0}, "on_each_pair's_order": {"agree": 10, "disagree": 1, "too_close_to_tell": 4}, "mean_difference": -4.38, "mean_absolute_difference_as_percent_of_the_mean_size": 11.6, "mean_absolute_difference_in_changes_between_members_as_percent_of_their_mean_size": 39.6}, "r²SCAN-D4 against ωB97M-V": {"on_each_member's_sign": {"agree": 6, "disagree": 0}, "on_each_pair's_order": {"agree": 11, "disagree": 0, "too_close_to_tell": 4}, "mean_difference": -2.32, "mean_absolute_difference_as_percent_of_the_mean_size": 9.2, "mean_absolute_difference_in_changes_between_members_as_percent_of_their_mean_size": 33.5}, "LC-ωPBE-D3(BJ) against ωB97M-V": {"on_each_member's_sign": {"agree": 6, "disagree": 0}, "on_each_pair's_order": {"agree": 12, "disagree": 1, "too_close_to_tell": 2}, "mean_difference": -0.117, "mean_absolute_difference_as_percent_of_the_mean_size": 10.9, "mean_absolute_difference_in_changes_between_members_as_percent_of_their_mean_size": 55.0}, "ωB97M-V in C-PCM against ωB97M-V": {"on_each_member's_sign": {"agree": 6, "disagree": 0}, "on_each_pair's_order": {"agree": 14, "disagree": 0, "too_close_to_tell": 1}, "mean_difference": 5.48, "mean_absolute_difference_as_percent_of_the_mean_size": 13.3, "mean_absolute_difference_in_changes_between_members_as_percent_of_their_mean_size": 60.9}}}, {"quantity": "the path's highest free energy above the separate reactants at 25 °C, in kJ/mol", "methods_and_checks": ["Each cluster is a free molecule, whose name gives the bond that breaks after a dash, or as atoms 1 and 2 of its SMILES, and one step's rate isn't a film's etch rate. The functionals' values are def2-TZVPD single points by PySCF 2.15.1, in SMD water unless another continuum is named, on B3LYP-D4's structures, which a learned potential proposed, and with B3LYP-D4's vibrations. Any CCSD(T) is Psi4 1.11's DLPNO, with MP2's correction to the basis limit and ωB97M-V's solvation. The separate reactants are the cluster alone, and the etchant with its waters, each at 1 mol/L but for water, which is pure. Every method's barrier is along the path whose top is the lowest found by ωB97M-V, though it may start from a minimum beside that path, and every method's highest free energy is on that same path, which needn't be the lowest by the other methods. These calculations missed their check against measurements. ωB97M-V's barriers are 13 kJ/mol (17%) off on average for molecules in water, and order 49 of 53 clearly different pairs rightly, but its differences are about as far off as the measured ones are large. Against films' etch rates it's 27 kJ/mol (30%) off for Si, Ge and their compounds, and 44 (54%) too low for metals' oxides. It orders only 24 of 35 clear pairs of films rightly, and wrongly makes nitride faster than silica in dilute HF, and Ge slower than Si in H₂O₂.", {"for": ["Sn(OH)₃–OSi(OH)₃", "Ti(OH)₃–OSi(OH)₃", "Zr(OH)₃–OSi(OH)₃", "Hf(OH)₃–OSi(OH)₃"], "about": "A metal starts with at most four neighbours here, fewer than it has in many solids, and so may react far more easily than its film. Its levels include its uptake of water, which is taken to be fast, so they aren't like for like with a nonmetal's. It can take up only the case's own few waters, which it shares with any second metal, so it may still have too few."}], "members": [{"member": "Si(OH)₃–OSi(OH)₃", "ωB97M-V": 48.5, "PBE0-D3(BJ)": 44.0, "r²SCAN-D4": 32.7, "LC-ωPBE-D3(BJ)": 54.6, "CCSD(T)": 60.5, "ωB97M-V in C-PCM": 43.9}, {"member": "Ge(OH)₃–OSi(OH)₃", "ωB97M-V": 27.0, "PBE0-D3(BJ)": 26.2, "r²SCAN-D4": 10.5, "LC-ωPBE-D3(BJ)": 37.9, "ωB97M-V in C-PCM": 18.0}, {"member": "Sn(OH)₃–OSi(OH)₃", "ωB97M-V": -5.1, "PBE0-D3(BJ)": -4.7, "r²SCAN-D4": -24.9, "LC-ωPBE-D3(BJ)": -1.0, "ωB97M-V in C-PCM": -12.7}, {"member": "Ti(OH)₃–OSi(OH)₃", "ωB97M-V": 16.3, "PBE0-D3(BJ)": 12.8, "r²SCAN-D4": 1.7, "LC-ωPBE-D3(BJ)": 23.9, "ωB97M-V in C-PCM": 4.7}, {"member": "Zr(OH)₃–OSi(OH)₃", "ωB97M-V": -12.0, "PBE0-D3(BJ)": -0.3, "r²SCAN-D4": -24.6, "LC-ωPBE-D3(BJ)": -3.1, "ωB97M-V in C-PCM": -36.0}, {"member": "Hf(OH)₃–OSi(OH)₃", "ωB97M-V": -18.6, "PBE0-D3(BJ)": -6.6, "r²SCAN-D4": -29.7, "LC-ωPBE-D3(BJ)": -10.4, "ωB97M-V in C-PCM": -42.8}], "agreement": {"margin": 4.0, "all methods": {"on_each_member's_sign": {"agree": 3, "disagree": 0, "too_close_to_tell": 3}, "on_each_pair's_order": {"agree": 13, "disagree": 1, "too_close_to_tell": 1}}, "PBE0-D3(BJ) against ωB97M-V": {"on_each_member's_sign": {"agree": 5, "disagree": 0, "too_close_to_tell": 1}, "on_each_pair's_order": {"agree": 13, "disagree": 1, "too_close_to_tell": 1}, "mean_difference": 2.55, "mean_absolute_difference_as_percent_of_the_mean_size": 25.8, "mean_absolute_difference_in_changes_between_members_as_percent_of_their_mean_size": 27.3}, "r²SCAN-D4 against ωB97M-V": {"on_each_member's_sign": {"agree": 5, "disagree": 0, "too_close_to_tell": 1}, "on_each_pair's_order": {"agree": 14, "disagree": 0, "too_close_to_tell": 1}, "mean_difference": -15.1, "mean_absolute_difference_as_percent_of_the_mean_size": 70.9, "mean_absolute_difference_in_changes_between_members_as_percent_of_their_mean_size": 11.9}, "LC-ωPBE-D3(BJ) against ωB97M-V": {"on_each_member's_sign": {"agree": 4, "disagree": 0, "too_close_to_tell": 2}, "on_each_pair's_order": {"agree": 14, "disagree": 0, "too_close_to_tell": 1}, "mean_difference": 7.63, "mean_absolute_difference_as_percent_of_the_mean_size": 35.9, "mean_absolute_difference_in_changes_between_members_as_percent_of_their_mean_size": 9.1}, "ωB97M-V in C-PCM against ωB97M-V": {"on_each_member's_sign": {"agree": 6, "disagree": 0}, "on_each_pair's_order": {"agree": 15, "disagree": 0}, "mean_difference": -13.5, "mean_absolute_difference_as_percent_of_the_mean_size": 63.5, "mean_absolute_difference_in_changes_between_members_as_percent_of_their_mean_size": 31.6}}}]}